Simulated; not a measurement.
{"reaction": "CoH(PF3)3 + H2 → CoH3(PF3)3", "what": "Oxidative addition in the gas: the metal inserts into the H–H bond of H2.", "about": "One reaction of two uncharged molecules in the gas. The first is a precursor for atomic layer or chemical vapour deposition, a fragment of one or the product of its earlier exchanges, and the other a co-reactant, etchant, by-product or radical that it may meet. Such reactions run where doses overlap, and are only analogues of those on a surface. The reaction was listed by rule, so the same pair may react faster in another way, and its molecules may never have been made. Each is taken as a monomer, though some, such as BH3 and many of Al's, dimerise. Formulas show which atoms are joined, and no multiple bonds.", "method": {"program": "PySCF 2.15.1, in Gaussian basis sets with density fitting. Elements beyond Kr have scalar-relativistic core potentials, and lighter ones no relativity.", "search": "The learned potential OrbMol-v2 searched each molecule's shapes, conformers and spins. It sought the path from random guesses with the bonds half made, and by drawing the free molecules together, and followed each saddle down on both sides. Isomers of one complex are taken to interconvert freely.", "structures": "The lowest few forms of each molecule and the lowest path's saddles were relaxed in ωB97X-D3(BJ), in def2-TZVP with def2-SVP on C and H. So were that path's intermediates, and the reactants' complex and the deepest one where the potential binds them by over 34 kJ/mol, in one whole spin. That functional also gave the harmonic vibrations (by finite differences), the dipoles, the Mayer bond orders and the Hirshfeld charges, whose free atoms are spherical, spin-restricted Hartree–Fock ones. A structure that is marked as repeated is ωB97X-V's instead, as are its vibrations.", "energies": "Single points on those structures in def2-TZVPD, with no counterpoise correction. ωB97M-V is the main method, and each molecule has the spin that is lowest in it. Open shells are unrestricted, and so is a singlet saddle, pair's complex or molecule with a partly filled d shell, where ωB97X-D3(BJ) finds that lower. Those states were tested for stability only in that functional, from which the others start. The d⁰ molecules of Cr, Ru and Os were tested too, unless a doubt says otherwise, but are taken as open shells only where all four functionals prefer that by 8 kJ/mol or more, since exact exchange favours it. Other singlet molecules are restricted and untested. r²SCAN has no exact exchange, and usually puts barriers too low. Spin–orbit coupling is left out, but for the levels of free O, OH and halogen atoms, which are from separate first-order PBE0 runs in our DFT code.", "thermal_terms": "Ideal gases at 1 bar, of rigid rotors with unscaled harmonic vibrations, each in one conformer. The entropy of modes under about 100 cm⁻¹ is damped by Grimme's formula. All the methods share these terms.", "rates": "Transition-state theory from the free reactants over each saddle, with Eckart's tunnelling. That is in series with their meeting, as hard spheres 5 Å across, and with the products' parting, by detailed balance with such a meeting (or for a single product, with its falling apart at kT/h). They're forward rates, in the limit of high pressure, with any complex in a steady state. An error of 10 kJ/mol changes one eightfold at 300 °C. The shared entropies' error can be tenfold too, and isn't in the spread."}, "known_errors": ["Against measurements on small molecules, ωB97M-V missed three of our five marks. Its reaction enthalpies are off by 7 kJ/mol on average (8%) in 27 cases with no transition metal, which passed, and by 20 (24%) in 14 with one, which missed. Its 16 rates of abstraction are off threefold on average, which passed. Its 12 other rates are off twentyfold, and their changes between like cases by 106%, which missed. The worst are its only two of transition metals: Ti(NMe2)4 with NH3 is ten million times too slow, for no known reason, and Fe(CO)4 with H2, which changes spin, 20,000 times too fast. Its 20 activation energies are off by 7 kJ/mol (42%), which missed. In that order CCSD(T), which lacks that Ti case, is off by 6%, 16%, elevenfold, eightfold and 21%. Four more cases have no calculated rate. Nearly all the rates are of silanes and germanes, and none is of Mo, W, Ru, Rh or Ir, nor of an exchange between centres, a silylation, an addition to an oxo or a transfer of O.", "In 47 random cases with a rate, most of them small, a separate search from other random starts gave one over ten times higher in 1 (2%), by 300,000 times, and over ten times lower in 2.", "DFT refines only the potential's lowest saddle for a stage, unless that fails. "], "molecules": {"CoH(PF3)3": {"spin": "singlet", "other_spins_over_it_kJ_mol": {"triplet": {"ωB97M-V": 20.7, "PW6B95-D3(BJ)": 20.4, "PBE0-D3(BJ)": 16.3, "r²SCAN-D4": 40.8}}, "charges_e": ["Co -0.18"], "dipole_D": 1.08, "symmetry_number": 1}, "H2": {"spin": "singlet", "reacting_bonds": ["H–H 0.76 Å, order 1.00"], "dipole_D": 0.0, "symmetry_number": 2}, "CoH3(PF3)3": {"spin": "singlet", "reacting_bonds": ["Co–H 1.46 Å, order 0.71"], "charges_e": ["Co -0.23"], "dipole_D": 0.3, "symmetry_number": 3}}, "the_parted_bond_in_the_product": "H–H 1.84 Å, order 0.04", "reaction_enthalpy_at_298_K_kJ_mol": {"ωB97M-V": -79.7, "PW6B95-D3(BJ)": -59.9, "PBE0-D3(BJ)": -78.9, "r²SCAN-D4": -94.1, "range": "34.2 kJ/mol, 44% of their mean size", "signs": "agree"}, "of_which_zero_point_kJ_mol": 17.0, "reaction_entropy_at_298_K_J_mol_K": -138.3, "ωB97M-V_reaction_free_energy_at_1_bar_kJ_mol": {"100 °C": -28.1, "200 °C": -14.0, "300 °C": 0.1, "400 °C": 14.2}, "paths": [{"whole_spin": "singlet", "tries": 128, "path": "The lowest found. A lower one may exist.", "stages": [{"no_barrier": "On the potential the free reactants can fall together into an intermediate with both the old and the new bonds with no barrier. ωB97X-D3(BJ) single points at 22 places on that approach, from +6 to -88 kJ/mol over those molecules in their lowest spins, show none over 4 kJ/mol, though one between two of them wouldn't show, and that functional and basis tend to bind more than ωB97M-V does."}, {"saddle_between": "an intermediate with both the old and the new bonds and the product, by descents on the potential, whose saddle is like this one", "imaginary_mode_cm-1": "580i", "enthalpy_over_the_free_reactants_at_298_K_kJ_mol": {"ωB97M-V": -77.1, "PW6B95-D3(BJ)": -57.4, "PBE0-D3(BJ)": -77.5, "r²SCAN-D4": -93.0, "range": "35.6 kJ/mol, 47% of their mean size", "signs": "agree"}, "of_which_zero_point_kJ_mol": 13.0, "entropy_at_298_K_J_mol_K": -122.3, "parting": ["H–H 1.38 Å, order 0.21"], "forming": ["Co–H 1.46 Å, order 0.66", "Co–H 1.46 Å, order 0.66"], "charge_on_the_first_reactants_atoms_e": 0.02, "structure_Å": "Co 0.00 0.00 0.00; F 1.16 0.38 -2.88; P 1.16 0.94 -1.43; F 2.70 1.01 -1.20; F 0.91 2.44 -1.76; F -0.67 1.66 2.57; P 0.48 1.05 1.70; F 1.41 2.31 1.64; F 1.23 0.29 2.83; F -2.86 1.22 0.39; P -1.91 0.47 -0.60; F -2.86 -0.71 -0.96; F -2.16 1.36 -1.86; H -0.72 -0.83 0.98; H 1.03 -1.02 0.18; H 0.03 -1.26 -0.74"}]}], "rates": {"°C": [100, 200, 300, 400], "log10_rate_constant_cm3_per_molecule_and_s": {"ωB97M-V": [-8.8, -8.8, -8.7, -8.7], "PW6B95-D3(BJ)": [-8.8, -8.8, -8.8, -9.0], "PBE0-D3(BJ)": [-8.8, -8.8, -8.7, -8.7], "r²SCAN-D4": [-8.8, -8.8, -8.7, -8.7], "range": [0.0, 0.0, 0.1, 0.3]}, "ωB97M-V_log10_chance_per_collision": [0.0, 0.0, 0.0, 0.0], "ωB97M-V_limited_at_300_°C_by": "the reactants' meeting, so this is only a ceiling, and the need to line up can make the real rate far lower", "ωB97M-V_tunnelling_factor_at_the_highest_saddle": [1.0, 1.0, 1.0, 1.0]}, "doubts": ["A single product has to lose its energy in collisions, so at a reactor's low pressure the rate can be far lower, or the product may fall apart in another way.", "Some of these results are doubtful; see the notes after them."], "notes_on_the_results": {"doubts": ["Its highest saddle lies below the free reactants in electronic energy, where transition-state theory overstates the rate."]}, "run_times": ["search over shapes, conformers and spins, with the learned potential OrbMol-v2, 3 runs (2 to 16 atoms): 12 to 64 s each on 4 vCPUs (AMD EPYC, Intel Xeon).", "ωB97X-D3(BJ) relaxations and vibrations, and single points in four functionals, in PySCF, 2 runs (14 to 16 atoms): 3,170 to 4,094 s each on 32 vCPUs (AMD EPYC, Intel Xeon).", "ωB97X-D3(BJ) relaxations and vibrations, and single points in four functionals, in PySCF (2 atoms): 8 s on 4 vCPUs (AMD EPYC).", "search for a reaction's path, with the learned potential OrbMol-v2, 2 runs (16 atoms): 232 to 373 s each on 16 vCPUs (AMD EPYC, Intel Xeon).", "ωB97X-D3(BJ) single points along a path, in PySCF (16 atoms): 2,498 s on 32 vCPUs (Intel Xeon).", "ωB97X-D3(BJ) saddle search and vibrations, and single points in four functionals, in PySCF (16 atoms): 2,053 s on 32 vCPUs (AMD EPYC).", "ωB97X-D3(BJ) relaxation of a complex, its vibrations, and single points in four functionals, in PySCF (16 atoms): 2,075 s on 32 vCPUs (AMD EPYC).", "ωB97X-V relaxation of a complex, its vibrations, and single points in four functionals, in PySCF (16 atoms): 4,016 s on 32 vCPUs (AMD EPYC)."]}